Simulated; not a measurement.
{"what": "One He atom of 25 eV hits a rearranged form of amorphous Si₃N₄ with F and NH, along the normal, as an ion from a plasma would", "aimed_at": "point 1 of an evenly scattered sequence", "series": "Other records change one of the energy, the projectile, the angle, the aim and the surface.", "method": "Born–Oppenheimer dynamics on r²SCAN forces from plane-wave PAW DFT in VASP, at a cutoff of 400 eV, with the PAW files Si_GW, N_GW_new, H_GW, F_GW_new and He_GW, the Γ point, Gaussian smearing of 0.08 eV and no dipole correction. Our script moved the atoms by velocity Verlet, with a varying time step. The slab was relaxed in r²SCAN, to forces of 0.02 eV/Å, and starts at rest, with no thermal or zero-point motion. The He arrives as a neutral atom with 25 eV far from the surface, and stands for an ion that has been neutralised on its way in. The atoms at the slab's back are on weak springs, with friction and a mass of at least 16 daltons, so that they take up the shock as a deep solid would. Atoms over 6.1 Å to the side of the first contact have a weaker friction, which takes up what would have spread sideways, unless the projectile has touched them or they're off their sites. Spin-polarised states are tried as atoms come loose. They're also tried every 70 steps while a bond is broken. If a trial's state is lower, and the atom or group that gains the moment is loose, that gets the difference back as motion, having been pulled back by too high a state. Otherwise the difference is lost. Whatever comes clear of the slab is taken out of the cell, and its energy is corrected for the rest of its way by calculating it and the slab apart. The run ends 60 fs after the last atom had 1 eV or was on its way out, or at a limit of time or steps. It goes on for up to 510 fs after the hardest collision while a halogen, or a projectile heavier than He, is driven in and most of the energy is potential, since it may then rebound. If a bond has changed, an atom other than H is over 2 Å from its place, or the slab has gained or lost an atom, it's then relaxed with its back held, which is a sudden quench.", "surface": "The slab was cut from a glass that learned NEP potentials quenched from the melt, and that r²SCAN+rVV10 relaxed to zero stress. Its lower part is held, and the cut bonds there are capped with H. The learned PET-MAD-S 1.6 annealed both the glass and the slab's top, and r²SCAN+rVV10 then chose among several forms. This is one patch of 1.2 nm² of one glass, whose sites differ from each other and from other patches'. Its top has tetrahedra that share an edge, which may be unusually reactive. All that, and any count in its name, describes the surface as it was first made. A further search with nothing added, on learned potentials and then in DFT, found a rearranged form, which is the start here. Its energy against the first, in eV a cell, is -0.44 in r²SCAN+rVV10, -0.82 in RPBE and -0.46 in rev-vdW-DF2. Back bonds broken: 2 Si–N. New ones: 2 Si–N. Pairs of tetrahedra that share an edge, which may be unusually reactive: 6, against 5 at first. A real surface needn't have this form. For this impact it was repeated sideways, to 2 times the area. The cell is Si₆₂N₈₂F₁₀H₃₆, over 233 Å², and 8.8 Å thick. Here only 54 atoms count as its back, and the rest are free.", "known_errors": "This is one trajectory, and no yield or mean. The first collision changes smoothly with the aim and the energy, but what leaves and what damage stays can change wholly with a shift of a few tenths of an Å, as a real surface's vibrations would bring. The surface is undamaged, where one under a plasma is soon disordered. The electrons stay in their ground state, so an ion's neutralisation energy and any heating of the electrons are left out. Along the part of its path that lies no more than 1 Å outside the slab, Lindhard and Scharff's formula puts the projectile's loss to them at 3.3 eV (13% of its energy), which is only a rough guide for so slow an atom, and ignores the slab's gap, which should lessen it. The usual cells' sizes and frictions were tested with the learned potential NEP89 and a ZBL repulsion, on 780 impacts of Ar at 25 to 75 eV on 13 surfaces, against cells of about 800 to 1,500 atoms, which for the amorphous ones were wider but no deeper. The projectile's fate was the same in 97%, and the energy that it kept differed by a mean 0.4% of the impact's. Where either cell lost an atom off its top, both lost as many in about 70%. The counts of broken bonds differed by 28% of their mean. This sort of impact hasn't been checked against measurements.", "depths": "Depths count down from the host's top, which is the highest atom of its own elements in the slab at rest, outside any loose molecule, and are negative above that. Bonds are judged by distance.", "first_atoms_near_the_line_of_flight_in_r²SCAN": [{"atom": "H", "depth_Å": -0.65, "off_the_line_by_Å": 1.77, "bonded_to": "1 N", "its_shortest_bond_Å": 1.01, "Bader_charge_e": 0.51}, {"atom": "N", "depth_Å": 0.0, "off_the_line_by_Å": 1.3, "bonded_to": "2 Si and 1 H", "its_shortest_bond_Å": 1.01, "Bader_charge_e": -2.01}, {"atom": "Si", "depth_Å": 1.37, "off_the_line_by_Å": 0.42, "bonded_to": "4 N", "its_shortest_bond_Å": 1.68, "Bader_charge_e": 3.08}, {"atom": "N", "depth_Å": 0.98, "off_the_line_by_Å": 1.44, "bonded_to": "2 Si and 1 H", "its_shortest_bond_Å": 1.02, "Bader_charge_e": -2.07}], "outcome_in_r²SCAN": "The He is reflected, and keeps 13.57 eV (54.3% of its energy). Nothing else leaves within 132 fs. No bond is left broken or new.", "the_trajectory_in_r²SCAN": {"fs": 132, "steps": 198, "the_projectile's_greatest_depth_Å": 2.05, "its_closest_approaches_Å": {"F": 1.31, "H": 1.3, "N": 1.2, "Si": 1.05}, "what_came_clear": [{"what": "He", "through": "the top", "clear_after_fs": 72, "kinetic_energy_far_away_eV": 13.57, "degrees_from_the_normal": 57, "turned_by_degrees": 123, "cost_of_the_rest_of_its_way_when_taken_out_eV": 0.0}], "greatest_kinetic_energy_of_one_of_the_slab's_atoms_eV": {"Si": {"in_the_trajectory": 1.19, "from_a_head-on_collision_of_two_free_atoms": 10.92}, "N": {"in_the_trajectory": 1.73, "from_a_head-on_collision_of_two_free_atoms": 17.29}, "F": {"in_the_trajectory": 1.14, "from_a_head-on_collision_of_two_free_atoms": 14.37}, "H": {"in_the_trajectory": 0.78, "from_a_head-on_collision_of_two_free_atoms": 16.07}}, "where_the_energy_is_at_the_end_eV": {"the_motion_of_all_that_left": 13.57, "the_motion_of_all_that_stayed": 5.27, "potential_energy": 4.74, "taken_up_by_friction": 1.39, "lost_by_the_total's_error": 0.02}, "some_steps": {"columns": ["fs", "the projectile's depth, Å", "its kinetic energy, eV", "its nearest atom, Å", "the slab's kinetic energy, eV", "the potential energy, eV"], "rows": [[0.4, -2.82, 24.99, "H 2.80", 0.0, 0.01], [2.2, -2.17, 24.94, "H 2.33", 0.0, 0.06], [4.1, -1.52, 24.54, "H 1.97", 0.0, 0.46], [6.0, -0.87, 22.81, "N 1.58", 0.02, 2.16], [8.1, -0.23, 19.4, "N 1.42", 0.21, 5.4], [10.3, 0.39, 14.6, "Si 1.17", 0.69, 9.68], [11.9, 0.72, 9.66, "Si 1.05", 1.55, 13.86], [13.1, 0.9, 10.46, "Si 1.12", 2.64, 11.89], [27.5, 2.05, 8.76, "Si 1.19", 3.4, 12.8], [42.1, 0.83, 13.38, "H 1.76", 4.91, 6.61], [55.0, -0.43, 13.25, "N 2.15", 5.79, 5.79], [70.4, -2.41, 13.56, "F 2.79", 5.16, 5.93], [111.1, null, null, null, 5.03, 5.42]]}}, "the_hardest_collision": {"about": "The step with the greatest force on the projectile, before anything had left. Its potential energy counts from the slab at rest and the projectile far away, and is a single point in each method on r²SCAN's structures.", "fs": 11.9, "depth_Å": 0.72, "nearest_atom": "Si", "distance_Å": 1.05, "r²SCAN_force_eV_per_Å": 31.5, "the_projectile's_kinetic_energy_eV": 9.66, "potential_energy_eV": {"r²SCAN": 13.86, "r²SCAN+rVV10": 13.83, "PBEsol": 13.52, "RPBE": 14.24, "HSE06": 13.75}, "the_methods'_spread": "0.72 eV, which is 3% of the impact's energy", "potential_energy_in_tests_eV": {"r²SCAN with more k-points": 13.86}}, "starting_structure": {"about": "36 atoms at and beneath the first contact, relaxed in r²SCAN. All places are in Cartesian Å, with x and y from the aim, and z from the host's top. The line of flight crosses x = y = 0 at z = 2.67.", "cell": [[-10.136, 10.854, 0.0], [-11.321, -10.854, 0.0], [0.0, 0.0, 22.8]], "r²SCAN_gap_on_these_k-points_eV": 4.48, "atoms": ["H 1.49 -0.95 0.65", "N 1.28 -0.20 0.00", "F 1.65 -3.77 -0.33", "F -3.66 -1.54 -0.37", "H -2.06 2.84 -0.58", "N 3.06 2.09 -0.68", "H -1.74 0.68 -0.75", "Si 2.14 3.57 -0.82", "N -1.41 -0.26 -0.98", "H -1.80 -3.53 -0.99", "Si 2.36 0.56 -1.05", "N -2.57 2.37 -1.32", "Si 0.22 -0.36 -1.37", "Si -2.55 -1.38 -1.52", "N -1.79 -2.87 -1.76", "N 0.68 3.47 -1.82", "N 3.39 -0.63 -1.93", "N 1.11 0.87 -2.20", "N 0.69 -1.73 -2.31", "Si -0.39 -2.98 -2.75", "N 2.69 -3.32 -2.77", "Si -2.07 2.64 -2.95", "Si 2.30 -1.60 -2.96", "N -3.25 -0.99 -3.03", "Si 0.71 2.27 -3.12", "N 3.44 1.85 -3.31", "N -0.81 1.72 -3.71", "N -3.40 2.07 -3.86", "Si -3.72 0.37 -4.04", "N -0.60 -2.65 -4.40", "N 1.35 3.30 -4.52", "N 2.69 -0.82 -4.55", "Si -1.13 1.01 -5.31", "N -2.61 0.09 -5.33", "Si -0.19 -1.79 -5.86", "N -0.08 -0.10 -6.10"]}, "run_times": ["r²SCAN relaxation in VASP, 2 runs (190 atoms): 3,212 to 3,741 s each on 32 vCPUs (AMD EPYC, Intel Xeon).", "single points of a free atom or molecule in VASP, in several spin states (r²SCAN) (1 atoms): 33 s on 16 vCPUs (AMD EPYC).", "a leg of a r²SCAN trajectory in VASP, 2 runs (191 atoms): 6,796 to 7,296 s each on 32 vCPUs (AMD EPYC, Intel Xeon).", "single points in VASP (r²SCAN, r²SCAN+rVV10, PBEsol, RPBE), 2 runs (190 to 191 atoms): 456 to 492 s each on 32 vCPUs (Intel Xeon).", "single points of a free atom or molecule in VASP, in several spin states (r²SCAN, r²SCAN+rVV10, PBEsol, RPBE) (1 atoms): 79 s on 16 vCPUs (AMD EPYC).", "r²SCAN single point in VASP, with Bader's charges by critic2 (190 atoms): 361 s on 32 vCPUs (AMD EPYC).", "single points in VASP (r²SCAN, HSE06), 2 runs (190 to 191 atoms): 1,428 to 1,639 s each on 32 vCPUs (AMD EPYC).", "single points of a free atom or molecule in VASP, in several spin states (r²SCAN, HSE06) (1 atoms): 61 s on 16 vCPUs (AMD EPYC).", "single point in VASP (r²SCAN), 2 runs (190 to 191 atoms): 533 to 595 s each on 32 vCPUs (AMD EPYC, Intel Xeon)."]}